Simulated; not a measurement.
{"property": "structure and energy of a dislocation's core", "host": "GaN", "host_structure": "wurtzite", "dislocation": "basal 90° Shockley partial", "burgers_vector": "1/3⟨1-100⟩, 1.84 Å long", "line": "⟨11-20⟩", "glide_plane": "(0001)", "form": "Ga core: another bonding, which relaxed from the start 'glide set, unreconstructed'; N core: glide set, unreconstructed", "series": "The basal 90° Shockley partial by host and by form, and the dislocations of GaN.", "cell": "A periodic cell of 288 atoms, 6.4 Å long along the line, has two straight dislocations of opposite sign, joined by a ribbon of I2 stacking fault. Each lies 15 Å from the nearest other, and the cell was strained to cancel its mean stress, except along the line. The two cores are chemically unlike, and can carry opposite charges, which shifts each one's electrostatic potential.", "method": "Plane-wave PAW DFT, at 0 K, with no vibrations or spin–orbit coupling. Every run has a cutoff of 330 eV (the middle of its fade, and below the program's default for many elements) and Gaussian smearing of 0.01 eV. r²SCAN relaxed the structures, at its own lattice. The values in HSE06 and a dielectric-dependent r²SCAN hybrid (18.4% exact exchange, which is 1/ε∞ in r²SCAN) are single points on those. Each supercell's energy follows the DFT code's search for lower electronic states, magnetic ones included. Forces are under 0.005 eV/Å on a 1×1×2 k-mesh that is shifted by a quarter step. The final energies and bands are on Γ-centred meshes, of 1×1×6 in r²SCAN, and 1×1×4 in HSE06 and the dielectric-dependent r²SCAN hybrid.", "search": "Classical potentials, fitted to other crystals of this sort or to this one, relaxed 704 starts from elasticity, some after heating. DFT relaxed 3 of their low or well-known forms. The learned potential PET-MAD then relaxed 480 random leaps from the lowest, and DFT relaxed 6 of its other forms. Only neutral, stoichiometric cells of this period were tried.", "definition": "Energies are for each Å of one dislocation, as the mean of the two. The excess is over the same atoms in the perfect crystal, and depends on this cell. The core's energy is that less the array's anisotropic elastic energy and the fault's, such that a lone dipole of width d along x has 2 E_core + 2 K ln(d/b) + γd. So it depends on the choice of b as the core's radius. The excess volume is the cell's over the crystal's for the same atoms, at the crystal's length along the line. Forms are compared by the core's energy, with r²SCAN's elastic and fault energies in every method.", "known_errors": "This kind of calculation missed its check against measurements. Only 4 of 11 HSE06 level depths were within a factor of 1.5 (median error 61%), and those of partials in CdTe, ZnSe and GaN, which charge each other in these cells, were 680–850% too deep. r²SCAN matched 9 of 11 imaged forms, no better than guessing, missing AlN's edge and GaN's mixed core. Two spacings in CdTe were 1% and 11% too wide. Energies and bond lengths are unchecked. For the lowest forms of 12 partials and Lomer dislocations, a cell with 1.8 times the atoms changed the core's energy by 0.005 eV/Å (2%) on average, and the array's HSE06 gap by 0.05 eV (5%). Split and metallic cores can change several times as much. In 19 random cases, twice as many leaps from another seed found a lower form twice, by up to 0.015 eV/Å (4%), and once missed the first search's, by 0.07 eV/Å (12%). In 58 tests of r²SCAN, PBEsol and RPBE on small cells, these settings gave forces within 0.5% of those at 600 eV with the default cores.", "excess_energy_eV_per_ang": {"r²SCAN": 1.251, "HSE06": 1.307, "dielectric-dependent r²SCAN hybrid": 1.324}, "agreement": "They span 0.073 eV/Å, or 6% of their mean size.", "in_r²SCAN": {"core_energy_eV_per_ang": 0.7, "elastic_energy_eV_per_ang": 0.525, "prefactor_K_eV_per_ang": 0.258, "fault_energy_mJ_per_m2": 52, "excess_volume_ang3_per_ang": 0.8, "crystal": {"lattice_ang": {"a": 3.184, "c": 5.184}, "stiffness_GPa": {"C11": 364, "C12": 133, "C13": 95, "C33": 401, "C44": 98}}}, "forms": {"energy_over_r²SCAN's_lowest_form_eV_per_ang": {"Ga core: a bonding that the learned potential proposed, split or spread over 5 Å; N core: a bonding that the learned potential proposed": {"r²SCAN": 0.0, "HSE06": 0.0, "dielectric-dependent r²SCAN hybrid": 0.0}, "Ga core: another bonding, which relaxed from the start 'glide set, unreconstructed'; N core: glide set, unreconstructed": {"r²SCAN": 0.011, "HSE06": 0.017, "dielectric-dependent r²SCAN hybrid": 0.018}, "Ga core: another bonding, which relaxed from the start 'glide set, with the double-period reconstruction', split or spread over 5 Å; N core: another bonding, which relaxed from the start 'glide set, with the double-period reconstruction'": {"r²SCAN": 0.051, "HSE06": 0.028, "dielectric-dependent r²SCAN hybrid": 0.054}}, "agreement": "No method puts another form more than 0.005 eV/Å below r²SCAN's lowest.", "starts_that_gave_no_form_of_their_own": {"glide set, with the single-period reconstruction": "It became like the form: Ga core: another bonding, which relaxed from the start 'glide set, unreconstructed'; N core: glide set, unreconstructed."}}, "Kohn_Sham_levels": {"about": "In eV above the perfect crystal's valence edge, as the potential at the atoms farthest from the cores places it, and at the mesh's k-points. They include the shifts from the array's strain and its fault. Where has_gap is false, bands overlap or are partly filled. bands has up to four filled and four empty ones that reach into the gap (in a magnetic cell each is one spin's), each as its lowest and highest level, its filling, and at its end nearest mid-gap its shares within 2.3 bonds of the Ga core and the N core (where an even spread gives 0.12).", "r²SCAN": {"crystal's_gap": 2.37, "highest_filled_level": 0.93, "lowest_empty_level": 1.83, "has_gap": true, "sum_of_the_moments'_sizes_muB": 1.32}, "HSE06": {"crystal's_gap": 3.21, "highest_filled_level": 1.05, "lowest_empty_level": 2.64, "has_gap": true, "sum_of_the_moments'_sizes_muB": 1.4, "bands": [[0.68, 0.73, 1.0, 0.04, 0.81], [0.68, 0.73, 1.0, 0.05, 0.81], [0.77, 1.05, 1.0, 0.0, 0.94], [0.77, 1.05, 1.0, 0.0, 0.94], [2.64, 2.69, 0.0, 0.01, 0.91], [2.64, 2.69, 0.0, 0.01, 0.91], [2.73, 2.8, 0.0, 0.01, 0.95], [2.73, 2.8, 0.0, 0.02, 0.94]]}, "dielectric-dependent r²SCAN hybrid": {"crystal's_gap": 3.7, "highest_filled_level": 1.08, "lowest_empty_level": 3.17, "has_gap": true, "sum_of_the_moments'_sizes_muB": 1.48}}, "structure_in_r²SCAN": {"about": "z is along the line, and y normal to (0001). The atoms nearest to a core are given as element, x, y and z in Å from its middle, and Löwdin charge in e (less the cell's mean). Atoms count as bonded within 1.2 times the crystal's bond, and like ones that share no unlike neighbour within 1.22 times their covalent radii's sum and 1.4 bonds (1.5 if both lack a neighbour). A core is named after the element of most of its oddly bonded atoms.", "cell_ang": [[17.39, -15.62, 0.03], [15.66, 15.62, 0.02], [0.0, 0.0, 6.37]], "Ga core": {"period_ang": 6.37, "in_6.37_ang_of_line": {"rings_of_3_4_5_or_7_atoms": {"5": 1, "7": 5}, "atoms_without_their_four_usual_neighbours": {"Ga bonded to 1 Ga and 3 N": 2, "Ga bonded to 3 N": 2}}, "shortest_and_longest_bonds_ang": {"Ga–N": [1.87, 2.13], "Ga–Ga": [2.46, 2.46]}, "least_and_greatest_bond_angle_deg": [93, 137], "least_and_greatest_Voronoi_volume_percent_over_the_crystal's": [-4.1, 14.7], "electron's_potential_energy_around_it_over_the_far_atoms'_eV": -0.35, "atoms": ["Ga 0.84 0.20 1.77 0.51", "Ga 1.17 0.23 4.77 0.82", "Ga -1.31 0.20 2.96 0.53", "N 1.53 -0.55 0.07 -0.78", "Ga -1.65 0.23 6.32 0.83", "N 1.83 -0.62 3.24 -0.82", "N -2.04 -0.53 4.65 -0.79", "N 1.08 2.10 4.76 -0.83", "N -2.31 -0.59 1.49 -0.83", "N 1.13 2.12 1.60 -0.84", "N -1.56 2.10 6.34 -0.83", "N -1.59 2.13 3.14 -0.84", "Ga 0.25 2.76 0.02 0.84", "Ga 0.21 2.79 3.16 0.84", "Ga 1.21 -2.53 0.01 0.82", "Ga 1.27 -2.53 3.19 0.83", "Ga -1.75 -2.50 4.73 0.82", "Ga -1.80 -2.51 1.55 0.83", "N -0.71 -3.04 3.14 -0.81", "N -0.73 -3.05 6.34 -0.82", "Ga 3.56 0.09 0.04 0.82", "Ga 3.65 0.07 3.20 0.81", "Ga -2.47 2.74 4.73 0.84"]}, "N core": {"period_ang": 3.18, "in_6.37_ang_of_line": {"rings_of_3_4_5_or_7_atoms": {}, "atoms_without_their_four_usual_neighbours": {"N bonded to 3 Ga": 4}}, "shortest_and_longest_bonds_ang": {"Ga–N": [1.85, 2.09]}, "least_and_greatest_bond_angle_deg": [95, 118], "least_and_greatest_Voronoi_volume_percent_over_the_crystal's": [-6.8, 7.2], "electron's_potential_energy_around_it_over_the_far_atoms'_eV": 0.35, "atoms": ["N -0.87 -0.11 1.59 -0.65", "N -0.87 -0.11 4.78 -0.65", "Ga -1.31 0.73 3.19 0.86", "Ga -1.31 0.73 0.00 0.86", "N 1.50 -0.01 3.21 -0.82", "N 1.50 -0.01 0.02 -0.82", "Ga -0.93 -2.00 4.78 0.86", "Ga -0.93 -2.00 1.60 0.86", "Ga 2.17 0.70 1.61 0.84", "Ga 2.17 0.70 4.80 0.84", "Ga 1.66 -1.88 3.20 0.84", "Ga 1.66 -1.88 0.02 0.85", "N -0.10 -2.65 0.01 -0.85", "N -0.10 -2.66 3.19 -0.85", "N -1.02 2.67 3.19 -0.82", "N -1.02 2.67 0.01 -0.82", "N 1.91 2.68 1.61 -0.83", "N 1.91 2.68 4.79 -0.83", "N -3.29 0.09 3.19 -0.82", "N -3.30 0.09 0.01 -0.82", "Ga 0.92 3.23 0.02 0.85", "Ga 0.92 3.23 3.20 0.85", "N 2.56 -2.56 1.61 -0.85", "N 2.56 -2.56 4.79 -0.85"]}}, "run_times": ["r²SCAN relaxations of a clean dipole's atoms and cell, in the DFT code, 7 runs (288 atoms): 504 to 2,835 s each on 16 vCPUs (AMD EPYC).", "r²SCAN single point of a clean dipole, with a search for lower electronic states, in the DFT code (288 atoms): 537 s on 16 vCPUs (AMD EPYC).", "HSE06 single point of a clean dipole, with a search for lower electronic states, in the DFT code (288 atoms): 40 s on one H200.", "dielectric-dependent r²SCAN hybrid single point of a clean dipole, with a search for lower electronic states, in the DFT code (288 atoms): 49 s on one H200.", "r²SCAN relaxations of the stacking fault alone, in the DFT code (12 atoms): 35 s on 8 vCPUs (AMD EPYC).", "a search for other forms of the cores, with the learned potential PET-MAD, 3 runs (288 atoms): 437 to 536 s each on 16 vCPUs (Intel Xeon).", "r²SCAN single point of the perfect supercell, with a search for lower electronic states, in the DFT code (288 atoms): 204 s on 16 vCPUs (AMD EPYC).", "HSE06 single point of the perfect supercell, with a search for lower electronic states, in the DFT code (288 atoms): 27 s on one H200.", "dielectric-dependent r²SCAN hybrid single point of the perfect supercell, with a search for lower electronic states, in the DFT code (288 atoms): 42 s on one H200."]}